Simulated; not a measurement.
{"formula": "Ca2AgAtO6", "space_group": "R3", "property": "plasma frequency and Fermi velocity", "method": {"name": "r²SCAN", "program": "The DFT code and BoltzTraP2 26.3.1", "known_error": "In our tests on 28 metals, its plasma frequencies missed the measured ones by 13% in the median and were mostly too high, most of all in the magnets Fe and FeSn, at 1.7 and 2.6 times the measured."}, "notes": ["BoltzTraP2 interpolated the bands from 690 irreducible k-points. The sums over the Fermi surface are at 300 K, without spin–orbit coupling. The plasma frequency is Drude's, unscreened. All electrons are taken to have one mean free path λ, which isn't calculated. Correlations that make electrons heavier are left out.", "The remaining notes are on the crystal's structure and ground state.", "Nearly all the compounds of At from which the hull is built are copies of like elements' compounds, so a missing competing phase is likelier than usual.", "Spin–orbit coupling, left out unless a result names it, is strong in At. In our r²SCAN tests it raised four astatides' formation energies by 0.2 eV per At atom, lowered KAtF₄'s by as much, and narrowed the astatides' gaps by up to 0.9 eV.", "r²SCAN puts Cu's and Ag's filled d levels too high, so such a compound's gap is typically 0.8 to 1.5 eV too narrow, and can close."], "caution": "Some of these results are doubtful; see the notes after them.", "structure": {"cell": {"a": 5.784, "c": 14.871}, "sites": [["Ag", "3a", 0, 0, 0], ["Ca", "3a", 0, 0, 0.2177], ["Ca", "3a", 0, 0, 0.725], ["At", "3a", 0, 0, 0.512], ["O", "9b", 0.017, 0.7353, 0.5983], ["O", "9b", 0.0614, 0.3461, 0.1077]], "relaxed_in": "r²SCAN", "starting_structure": "a guess, made by putting other elements into another crystal's structure, with its cell estimated from like compounds, by learned potentials and a fit to DFT's volumes"}, "values": {"plasma_frequency_eV": 0.4, "rms_fermi_velocity_1e5_m_per_s": 1.39, "resistivity_times_mean_free_path_1e-16_ohm_m2": 515, "lowest_plasma_frequency_eV": 0.37, "highest_plasma_frequency_eV": 0.45, "resistivity_times_mean_free_path_along_best_axis_1e-16_ohm_m2": 407, "resistivity_times_mean_free_path_along_worst_axis_1e-16_ohm_m2": 594}, "ground_state": {"method": "r²SCAN", "program": "dft", "energy_above_hull_meV_per_atom": 56, "magnetic_order": "none"}, "notes_on_the_results": {"notes": ["The plasma frequency is 0.37 eV in the ab plane and 0.45 along c, with a root mean square of 0.40. On their own k-mesh, these sums have 0.045 states per eV and atom at the Fermi level.", "The resistivity times λ is 594 × 10⁻¹⁶ Ω m² in the ab plane and 407 along c, with a harmonic mean of 515.", "In this method it has few carriers, whose number rests on a slight overlap of the bands, so these figures are only rough.", "The remaining notes are on the crystal's structure and ground state.", "Spin–orbit coupling takes the ground state's density of states at the Fermi level from 0.06 to 0.04 per eV per atom."]}, "run_times": {"this_property": ["r²SCAN single point with band energies, 5 runs (10 atoms, 7×7×7 k-mesh): from 15 s (bands at 90 k-points) to 53 s (bands at 690 k-points) on 16 vCPUs (Intel Xeon), summing to 3.0 min.", "BoltzTraP2, band interpolation and Boltzmann transport, 3 runs (10 atoms, 3 bands): from 3 s (690 irreducible k-points) to 4 s (294 irreducible k-points) on 4 vCPUs (AMD EPYC), summing to 11 s.", "Together these used 49 vCPU-minutes."]}}